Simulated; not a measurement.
{"reaction": "PtF6 + SiH2Cl2 → PtHF5 + SiHCl2F", "what": "Exchange of ligands in the gas: F on Pt changes places with H on the Si of SiH2Cl2.", "about": "One reaction of two uncharged molecules in the gas. The first is a precursor for atomic layer or chemical vapour deposition, a fragment of one or the product of its earlier exchanges, and the other a co-reactant, etchant, by-product or radical that it may meet. Such reactions run where doses overlap, and are only analogues of those on a surface. The reaction was listed by rule, so the same pair may react faster in another way, and its molecules may never have been made. Each is taken as a monomer, though some, such as BH3 and many of Al's, dimerise. Formulas show which atoms are joined, and no multiple bonds.", "method": {"program": "PySCF 2.15.1, in Gaussian basis sets with density fitting. Elements beyond Kr have scalar-relativistic core potentials, and lighter ones no relativity.", "search": "The learned potential OrbMol-v2 searched each molecule's shapes, conformers and spins. It sought the path from random guesses with the bonds half made, and by drawing the free molecules together, and followed each saddle down on both sides. Isomers of one complex are taken to interconvert freely.", "structures": "The lowest few forms of each molecule and the lowest path's saddles were relaxed in ωB97X-D3(BJ), in def2-TZVP with def2-SVP on C and H. So were that path's intermediates, and the reactants' complex and the deepest one where the potential binds them by over 34 kJ/mol, in one whole spin. That functional also gave the harmonic vibrations (by finite differences), the dipoles, the Mayer bond orders and the Hirshfeld charges, whose free atoms are spherical, spin-restricted Hartree–Fock ones.", "energies": "Single points on those structures in def2-TZVPD, with no counterpoise correction. ωB97M-V is the main method, and each molecule has the spin that is lowest in it. Open shells are unrestricted, and so is a singlet saddle, pair's complex or molecule with a partly filled d shell, where ωB97X-D3(BJ) finds that lower. Those states were tested for stability only in that functional, from which the others start. The d⁰ molecules of Cr, Ru and Os were tested too, unless a doubt says otherwise, but are taken as open shells only where all four functionals prefer that by 8 kJ/mol or more, since exact exchange favours it. Other singlet molecules are restricted and untested. r²SCAN has no exact exchange, and usually puts barriers too low. Spin–orbit coupling is left out, but for the levels of free O, OH and halogen atoms, which are from separate first-order PBE0 runs in our DFT code.", "CCSD(T)": "On restricted Hartree–Fock orbitals with a frozen core, in def2-TZVPP, plus MP2's change on going to def2-QZVPP. It isn't extrapolated to a complete basis. Transition metals' outer s and p shells, and the d shells of Ga to Br and In to I, are correlated in these valence bases with no counterpoise correction, which overbinds their saddles and complexes (by up to 26 kJ/mol, or 39%, in a few tests in MP2).", "thermal_terms": "Ideal gases at 1 bar, of rigid rotors with unscaled harmonic vibrations, each in one conformer. The entropy of modes under about 100 cm⁻¹ is damped by Grimme's formula. All the methods share these terms."}, "known_errors": ["Against measurements on small molecules, ωB97M-V missed three of our five marks. Its reaction enthalpies are off by 7 kJ/mol on average (8%) in 27 cases with no transition metal, which passed, and by 20 (24%) in 14 with one, which missed. Its 16 rates of abstraction are off threefold on average, which passed. Its 12 other rates are off twentyfold, and their changes between like cases by 106%, which missed. The worst are its only two of transition metals: Ti(NMe2)4 with NH3 is ten million times too slow, for no known reason, and Fe(CO)4 with H2, which changes spin, 20,000 times too fast. Its 20 activation energies are off by 7 kJ/mol (42%), which missed. In that order CCSD(T), which lacks that Ti case, is off by 6%, 16%, elevenfold, eightfold and 21%. Four more cases have no calculated rate. Nearly all the rates are of silanes and germanes, and none is of Mo, W, Ru, Rh or Ir, nor of an exchange between centres, a silylation, an addition to an oxo or a transfer of O.", "In 47 random cases with a rate, most of them small, a separate search from other random starts gave one over ten times higher in 1 (2%), by 300,000 times, and over ten times lower in 2.", "DFT refines only the potential's lowest saddle for a stage, unless that fails. "], "molecules": {"PtF6": {"spin": "triplet", "other_spins_over_it_kJ_mol": {"singlet, as one determinant that mixes spins (⟨S²⟩ is 1.00 in ωB97M-V), so the pure spin's gap can be twice this": {"ωB97M-V": 18.5, "PW6B95-D3(BJ)": 15.6, "PBE0-D3(BJ)": 16.4, "r²SCAN-D4": 15.9}}, "reacting_bonds": ["Pt–F 1.82 Å, order 0.93"], "charges_e": ["Pt +1.05"], "dipole_D": 0.0, "symmetry_number": 24}, "SiH2Cl2": {"spin": "singlet", "reacting_bonds": ["Si–H 1.47 Å, order 0.94"], "charges_e": ["Si +0.35"], "dipole_D": 1.23, "symmetry_number": 2}, "PtHF5": {"spin": "triplet", "other_spins_over_it_kJ_mol": {"singlet, as one determinant that mixes spins (⟨S²⟩ is 1.00 in ωB97M-V), so the pure spin's gap can be twice this": {"ωB97M-V": 7.3, "PW6B95-D3(BJ)": 27.7, "PBE0-D3(BJ)": 31.5, "r²SCAN-D4": 69.2}}, "reacting_bonds": ["Pt–H 1.54 Å, order 0.87"], "charges_e": ["Pt +0.90"], "dipole_D": 2.25, "symmetry_number": 1}, "SiHCl2F": {"spin": "singlet", "reacting_bonds": ["Si–F 1.59 Å, order 1.15"], "charges_e": ["Si +0.43"], "dipole_D": 1.05, "symmetry_number": 1}}, "reaction_enthalpy_at_298_K_kJ_mol": {"ωB97M-V": -255.4, "PW6B95-D3(BJ)": -244.2, "PBE0-D3(BJ)": -237.1, "r²SCAN-D4": -219.6, "CCSD(T)": -235.1, "range": "35.8 kJ/mol, 15% of their mean size", "signs": "agree"}, "of_which_zero_point_kJ_mol": -1.4, "reaction_entropy_at_298_K_J_mol_K": 44.8, "ωB97M-V_reaction_free_energy_at_1_bar_kJ_mol": {"100 °C": -272.0, "200 °C": -276.4, "300 °C": -280.7, "400 °C": -285.1}, "paths": [{"whole_spin": "triplet", "tries": 240, "path": "None was found, which doesn't show that the reaction is slow.", "lowest_complexes_found": [{"what": "the products' complex", "enthalpy_over_the_free_reactants_at_298_K_kJ_mol": {"ωB97M-V": -267.6, "PW6B95-D3(BJ)": -236.0, "PBE0-D3(BJ)": -224.8, "r²SCAN-D4": -171.7, "range": "95.9 kJ/mol, 43% of their mean size", "signs": "agree"}, "entropy_at_298_K_J_mol_K": -89.7, "parting": ["Pt–F 3.21 Å, order 0.02", "Si–H 3.19 Å, order 0.00"], "forming": ["Pt–H 1.50 Å, order 0.88", "Si–F 1.61 Å, order 1.01"], "charge_on_the_first_reactants_atoms_e": -0.28, "spin_on_them": 2.01}]}], "doubts": ["An open 5d shell has strong spin–orbit coupling, which is left out, and can move these energies by tens of kJ/mol.", "Some of these results are doubtful; see the notes after them."], "notes_on_the_results": {"doubts": ["CCSD(T) is unsure for PtHF5, whose T1 diagnostic is 0.069.", "In ωB97X-D3(BJ) PtHF5 has a singlet form at least 264 kJ/mol lower, in which a new F–H bond has formed, so it may not last."]}, "run_times": ["search over shapes, conformers and spins, with the learned potential OrbMol-v2, 4 runs (5 to 7 atoms): 12 to 32 s each on 4 vCPUs (AMD EPYC, Intel Xeon).", "ωB97X-D3(BJ) relaxations and vibrations, and single points in four functionals, in PySCF, 2 runs (7 atoms): 4,288 to 4,591 s each on 16 vCPUs (AMD EPYC).", "ωB97X-D3(BJ) relaxations and vibrations, and single points in four functionals, in PySCF, 2 runs (5 atoms): 66 to 121 s each on 4 vCPUs (AMD EPYC, Intel Xeon).", "search for a reaction's path, with the learned potential OrbMol-v2, 2 runs (12 atoms): 386 to 409 s each on 16 vCPUs (AMD EPYC, Intel Xeon).", "ωB97X-D3(BJ) relaxation of a complex, its vibrations, and single points in four functionals, in PySCF, 2 runs (12 atoms): 5,606 to 6,575 s each on 16 vCPUs (AMD EPYC).", "CCSD(T) in a triple-zeta basis, and MP2 in that and a quadruple-zeta one, in PySCF, 2 runs (7 atoms): 3,444 to 5,432 s each on 16 vCPUs (AMD EPYC).", "CCSD(T) in a triple-zeta basis, and MP2 in that and a quadruple-zeta one, in PySCF, 2 runs (5 atoms): 63 to 154 s each on 4 vCPUs (AMD EPYC)."]}